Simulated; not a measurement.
{"formula": "FrRb3H4", "space_group": "I4/mmm", "property": "band gap", "method": {"name": "HSE06, without phonons or spin–orbit coupling, but for the values that name the coupling", "program": "dft", "known_error": "In our tests on 150 semiconductors to which it gave 1 to 4 eV, HSE06 missed the measured gap by 0.3 eV on average, and was up to about 1 eV too narrow in ionic ones."}, "notes": ["The change that spin–orbit coupling makes to the gap is from HSE06 made self-consistent with it.", "In our tests on 16 gaps under 4 eV, HSE06 with the coupling was 0.2 eV narrower than measured on average, and it can be 1 eV narrower in an ionic crystal.", "Coordinates of k are in the reciprocal axes of the conventional cell.", "The remaining notes are on the crystal's structure and ground state.", "Nearly all the compounds of Fr from which the hull is built are copies of like elements' compounds, so a missing competing phase is likelier than usual."], "structure": {"cell": {"a": 6.103, "c": 12.134}, "sites": [["Fr", "2a", 0, 0, 0], ["Rb", "2b", 0, 0, 0.5], ["Rb", "4d", 0, 0.5, 0.25], ["H", "4c", 0, 0.5, 0], ["H", "4e", 0, 0, 0.2624]], "relaxed_in": "r²SCAN+rVV10", "starting_structure": "a guess, made by putting other elements into another crystal's structure, with its cell estimated from like compounds, by learned potentials and a fit to DFT's volumes"}, "values": {"band_gap_eV": 3.24, "gap_type": "direct", "valence_top_at": "zone-boundary point k = (0.5, 0.5, 0)", "conduction_bottom_at": "zone-boundary point k = (0.5, 0.5, 0)", "least_direct_gap_eV": 3.24, "band_gap_with_spin_orbit_eV": 3.16, "least_direct_gap_with_spin_orbit_eV": 3.16}, "ground_state": {"method": "r²SCAN+rVV10", "program": "dft", "energy_above_hull_meV_per_atom": 15, "band_gap_eV": 2.59, "band_gap_with_spin_orbit_eV": 2.53, "magnetic_order": "none"}, "run_times": {"this_property": ["HSE06 single point with band energies (8 atoms, 75 k-points, bands at 3 k-points): 12 s on 16 vCPUs (Intel Xeon).", "HSE06 single point (8 atoms, 16 k-points): 9 s on 16 vCPUs (Intel Xeon).", "HSE06+SOC single point (8 atoms, 16 k-points): 1.7 min on 16 vCPUs (Intel Xeon).", "Together these used 32 vCPU-minutes."]}}